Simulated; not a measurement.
{"film": "amorphous In–Zn oxide (In:Zn = 1:5)", "defect": "an oxygen vacancy", "series": "Oxygen vacancies in amorphous In–Zn oxide (In:Zn = 1:5), from site to site", "method": "Plane-wave PAW DFT in our DFT code, at the one k-point (¼, ¼, ¼) and at the film's own fixed lattice. r²SCAN found the structures, with the middle of a smooth cutoff at 330 eV in the searches and then at 540 eV. HSE06, DD-PBE0 and HISS are single points at those structures, at 510 eV. DD-PBE0 has 1/ε∞ = 0.253 of exact exchange, by the film's calculated ε∞, and HISS is a double range-separated hybrid. An even number of electrons was relaxed without spin, and then tested for a lower magnetic state in r²SCAN, but in the hybrids only at saddles with a narrow gap. \"HSE06, relaxed\" is no single point, but has each structure converged again in HSE06. At each charge DFT relaxed starting structures about the site, and for a full shell that stayed there a learned potential proposed more. The lowest form at the site was taken, which needn't be the lowest in the cell. Where hops were searched, it then settled, step by step, into any lower minimum that it reaches with its electrons kept, either over less than 0.2 eV or, if that minimum is no hop away, by a way no higher than its lowest hop. Values are for the settled form unless they say otherwise. A vacancy lies at that O site of the perfect film which is left over when all O are matched to those by the least movement, so it can move while trapped electrons stay on some of the same metals. An ionised one often settles at another site, and its main level then includes that move. Annealing, which wasn't done, would let an ionised one find lower sites and the glass close up further about it, and so raise its levels. A hop moves an O or H by over 1.5 Å to another site, or changes what an H is bonded to. It keeps any trapped electrons at every minimum and saddle on its way, and in r²SCAN has a barrier back of at least 0.15 eV. Its barrier is r²SCAN's highest saddle over the start, with no zero-point energy or correction for images. Where it has several, those within 0.1 eV of that one were tested too, and some lower ones, as where its prefactor is large. Its rate adds the waiting time over any of them that lengthens the wait by a quarter or more in some method. An untested one may still be the slowest. A rate is along that one way, and counts no time in any minimum but the start. A hop's end may fall further. A single hop may be undone, so these aren't the activation energies of diffusion. Climbing-image nudged elastic bands (NEBs) ran towards the likeliest neighbouring minima. A saddle was sought at each hump, and any that converged was relaxed down both sides, until saddles, or NEBs with no hump, joined the two ends, or a few rounds had run. The lowest hops found are given, with each sort of end in turn. Rates are from harmonic transition-state theory with quantum modes and no thermal expansion, times Skodje and Truhlar's tunnelling factor for a parabolic barrier. A prefactor is one saddle's rate divided by exp(−barrier/kT), so it includes the zero-point energy, which the barrier leaves out. Every method's rate has r²SCAN's prefactor, in which any other mode within 15 cm⁻¹ of zero counts as 15. The modes are the whole cell's, at the lower cutoff. Structures and charges are r²SCAN's. In, Ga and Zn count as bonded to O within 2.65, 2.35 and 2.5 Å, and to H within 2.45, 2.2 and 2.25. A bond to O is broken or made if it passes that by 0.15 Å on both sides. Coordinates are in Å from the O, the vacant site, the H or the middle of two H.", "film's_making": "The film is modelled by 6 cubic, periodic and stoichiometric cells of 150 atoms, with no surface and no hydrogen of their own. A learned potential cooled each from a melt, at 30 K/ps from 1,900 to 700 K, at no pressure. Most compositions were cooled more slowly, but those like this one then tend to crystallise. 2 more of this film's cells were dropped for beginning to crystallise. r²SCAN relaxed the cells to zero pressure, though a cube keeps a shear stress of about 1 GPa, and aged them: it put a vacancy (neutral, and +2) or a proton at each O, or a hydride beside each metal atom, relaxed, undid that and relaxed again, and kept any form that was over 0.04 eV lower with no O–O or metal–metal bond. A wider search can still find lower ones. A sputtered or ALD film isn't made so, and its structure may differ.", "known_errors": "At 34 sites r²SCAN's search was repeated with twice the effort and another seed. Of their 50 lowest barriers, 37 stayed within 0.05 eV. The rest moved by a median of 24%, and three several-fold, mostly as the defect began in another form. At the full cutoff and with opposite finite differences, 12 hops' r²SCAN prefactors moved by 0.08 of a decade (root mean square; 20%), but the harmonic approximation itself wasn't tested. Converged again in cells eight times as large, in r²SCAN at the lower cutoff, 61 barriers moved by 0.10 eV (root mean square; 12% of their mean), and most where the defect rearranges the film widely. Nine more had saddles whose filled level lay over r²SCAN's conduction edge or within 0.3 eV of it, and at least four of those ionised. Even with their electrons kept at the defect, the nine fell by 25% on average (17% in HSE06 at those structures), and two by over 75%. At the same structures, 31 r²SCAN barriers differed in VASP by 0.05 eV (root mean square; 6%). Against the RPA at the same structures, 36 barriers of defects with H were on average 12% lower in r²SCAN, and 7 to 8% in HSE06 and DD-PBE0, while HISS's scattered by 12%. For 24 of bare vacancies, the root mean square difference was 5% in HSE06 and DD-PBE0, 10% in r²SCAN and 14% in HISS. ", "lab_check": "We found no measured barrier or rate that is known to be this defect's, so these values are unchecked. Models of films' anneals and transistors' drift that were built on like calculations have missed their tests against measurements.", "cell": {"atoms": "In12 Zn60 O78", "side_Å": 12.22, "film's_density_g/cm³": 5.92}, "site": "cell 6, site 120 (Zn4), an O that was chosen at random, apart from its cell's others", "charges": [{"charge": "+2", "start": {"vacant_O_site_in_the_perfect_film,_which_isn't_the_chosen_one": {"its_metals_(and_how_many_O_each_has)": "Zn at 1.97 Å (4 O), Zn at 1.97 Å (4 O), Zn at 2.00 Å (4 O), Zn at 2.04 Å (4 O)", "Bader_charge_e": -1.28, "electron's_potential_energy_over_the_mean_at_O_eV": 0.06}}, "search": "20 relaxations at neighbouring places, 43 NEBs and 47 saddles", "hops": [{"hop": "the vacancy moves", "saddles_on_the_way": 1, "film's_change": {"furthest_move": "O by 1.66 Å", "move_over_0.5_Å": "3 O and 1 Zn", "bonds_broken": "4 Zn–O", "bonds_made": "2 Zn–O"}, "saddle": {"its_unstable_mode_moves_most": "O", "moving_O's_metals": "Zn at 1.87 Å (4 O), Zn at 1.91 Å (4 O), Zn at 1.93 Å (4 O), Zn at 2.35 Å (5 O)", "atoms_within_3.5_Å_of_the_moving_O_xyz": "O 0.00 0.00 0.00; Zn 1.47 0.18 1.14; Zn -0.13 1.51 -1.17; Zn -0.82 -1.71 -0.39; Zn -1.66 0.98 1.36; O 0.23 1.16 2.33; O -1.19 -0.99 -2.17; O -1.96 1.88 -0.46; Zn 0.41 -0.36 -3.00; O 0.49 -3.06 0.26; O 2.89 1.39 0.24; O 2.71 -1.32 1.45; Zn 3.22 0.07 -1.17; O 0.45 3.38 -0.71", "imaginary_wavenumber_cm⁻¹": 90}, "end": {"metals_about_the_emptied_site": "Zn4"}, "end_over_the_start_eV": {"r²SCAN": 0.41, "HSE06": 0.35, "DD-PBE0": 0.35, "HISS": 0.2, "HSE06, relaxed": 0.36}, "barrier_eV": {"r²SCAN": 0.6, "HSE06": 0.61, "DD-PBE0": 0.6, "HISS": 0.52, "HSE06, relaxed": 0.62}, "barrier's_range_across_methods": {"eV": 0.1, "percent_of_their_mean": 17}, "zero-point_change_eV": 0.05, "rates": {"100 °C": {"prefactor_THz": 0.61, "log10_of_the_rate_per_second": {"r²SCAN": 3.7, "HSE06": 3.6, "DD-PBE0": 3.6, "HISS": 4.8, "HSE06, relaxed": 3.5}, "range_in_decades": 1.3}, "250 °C": {"prefactor_THz": 0.79, "log10_of_the_rate_per_second": {"r²SCAN": 6.1, "HSE06": 6.1, "DD-PBE0": 6.1, "HISS": 6.9, "HSE06, relaxed": 6.0}, "range_in_decades": 0.9}, "400 °C": {"prefactor_THz": 0.88, "log10_of_the_rate_per_second": {"r²SCAN": 7.5, "HSE06": 7.4, "DD-PBE0": 7.4, "HISS": 8.1, "HSE06, relaxed": 7.3}, "range_in_decades": 0.7}}}, {"hop": "the vacancy moves", "saddles_on_the_way": 4, "film's_change": {"furthest_move": "O by 3.26 Å", "move_over_0.5_Å": "2 O and 5 Zn", "bonds_broken": "7 Zn–O", "bonds_made": "1 In–O and 4 Zn–O"}, "saddle": {"its_unstable_mode_moves_most": "Zn", "moving_O's_metals": "Zn at 1.91 Å (4 O), Zn at 2.03 Å (5 O), In at 2.19 Å (5 O)", "atoms_within_3.5_Å_of_the_moving_O_xyz": "O 0.00 0.00 0.00; Zn -0.23 1.90 -0.11; Zn 0.49 -0.60 -1.88; In -0.98 -1.90 0.45; Zn 0.65 -0.63 2.63; O -0.93 -2.13 -1.62; O 0.58 -2.28 1.77; O 1.68 2.38 0.48; O -2.70 -0.78 0.95; Zn -2.02 0.86 2.00; O 1.79 -2.02 -1.31; Zn 2.70 1.18 -0.62; O -1.15 2.57 1.54; O -0.62 2.67 -1.91; Zn 2.00 -2.66 0.49; O 2.10 0.95 -2.47; Zn -3.40 -0.40 -0.72", "imaginary_wavenumber_cm⁻¹": 57}, "end": {"metals_about_the_emptied_site": "Zn4"}, "end_over_the_start_eV": {"r²SCAN": 0.76, "HSE06": 0.84, "DD-PBE0": 0.84, "HISS": 0.82, "HSE06, relaxed": 0.8}, "barrier_eV": {"r²SCAN": 0.96, "HSE06": 1.03, "DD-PBE0": 1.03, "HISS": 1.02, "HSE06, relaxed": 1.03}, "barrier's_range_across_methods": {"eV": 0.08, "percent_of_their_mean": 8}, "zero-point_change_eV": 0.03, "rates": {"100 °C": {"prefactor_THz": 0.42, "log10_of_the_rate_per_second": {"r²SCAN": -1.3, "HSE06": -2.2, "DD-PBE0": -2.2, "HISS": -2.1, "HSE06, relaxed": -2.3}, "range_in_decades": 1.1}, "250 °C": {"prefactor_THz": 0.48, "log10_of_the_rate_per_second": {"r²SCAN": 2.5, "HSE06": 1.8, "DD-PBE0": 1.8, "HISS": 1.9, "HSE06, relaxed": 1.7}, "range_in_decades": 0.7}, "400 °C": {"prefactor_THz": 0.51, "log10_of_the_rate_per_second": {"r²SCAN": 4.6, "HSE06": 4.0, "DD-PBE0": 4.0, "HISS": 4.1, "HSE06, relaxed": 4.0}, "range_in_decades": 0.6}}}, {"hop": "the vacancy moves", "saddles_on_the_way": 1, "at_the_highest": "a rearrangement on the way", "film's_change": {"furthest_move": "O by 2.02 Å", "move_over_0.5_Å": "7 O and 7 Zn", "bonds_broken": "1 In–O and 10 Zn–O", "bonds_made": "1 In–O and 10 Zn–O"}, "saddle": {"its_unstable_mode_moves_most": "O", "moving_O's_metals": "Zn at 1.90 Å (4 O), Zn at 1.92 Å (4 O), Zn at 1.93 Å (4 O)", "atoms_within_3.5_Å_of_the_moving_O_xyz": "O 0.00 0.00 0.00; Zn -0.71 0.19 1.75; Zn 1.65 0.56 -0.81; Zn -0.65 -1.15 -1.41; Zn -2.11 1.85 0.14; O -0.77 2.33 1.37; O -0.62 -1.86 2.09; O 0.90 -2.45 -1.21; In 0.84 -2.66 0.93; O -2.48 -1.63 -0.79; O 1.24 0.48 -2.78; O 2.26 2.20 -0.04; Zn -2.33 -2.33 1.05", "imaginary_wavenumber_cm⁻¹": 112}, "end": {"metals_about_the_emptied_site": "InZn3"}, "end_over_the_start_eV": {"r²SCAN": 0.44, "HSE06": 0.48, "DD-PBE0": 0.49, "HISS": 0.5, "HSE06, relaxed": 0.49}, "barrier_eV": {"r²SCAN": 1.09, "HSE06": 1.16, "DD-PBE0": 1.16, "HISS": 1.16, "HSE06, relaxed": 1.16}, "barrier's_range_across_methods": {"eV": 0.07, "percent_of_their_mean": 7}, "zero-point_change_eV": 0.02, "rates": {"100 °C": {"prefactor_THz": 5.6, "log10_of_the_rate_per_second": {"r²SCAN": -1.9, "HSE06": -2.9, "DD-PBE0": -2.9, "HISS": -2.9, "HSE06, relaxed": -3.0}, "range_in_decades": 1.0}, "250 °C": {"prefactor_THz": 6.6, "log10_of_the_rate_per_second": {"r²SCAN": 2.3, "HSE06": 1.7, "DD-PBE0": 1.7, "HISS": 1.7, "HSE06, relaxed": 1.6}, "range_in_decades": 0.7}, "400 °C": {"prefactor_THz": 7.1, "log10_of_the_rate_per_second": {"r²SCAN": 4.7, "HSE06": 4.2, "DD-PBE0": 4.2, "HISS": 4.2, "HSE06, relaxed": 4.1}, "range_in_decades": 0.6}}}]}, {"charge": "0", "start": {"vacant_O_site_in_the_perfect_film": {"its_metals_(and_how_many_O_each_has)": "Zn at 1.96 Å (4 O), Zn at 1.99 Å (4 O), Zn at 2.01 Å (4 O), Zn at 2.09 Å (4 O)", "Bader_charge_e": -1.29, "electron's_potential_energy_over_the_mean_at_O_eV": 0.04}, "trapped_electrons": {"of_the_highest_filled_level": "Zn with 3 O has 12% (and gains 0.38 e), Zn with 3 O has 12% (and gains 0.37 e), Zn with 3 O has 11% (and gains 0.34 e)", "closest_of_those_metals": "Zn–Zn at 2.51 Å, against 2.95 in the perfect film"}}, "search": "13 relaxations at neighbouring places, 16 NEBs and 17 saddles", "ionising": "It can give electrons to the conduction band. In r²SCAN the lowest such way found has its top 0.22 eV over the start. That is only an upper bound, and has no rate, since the band lies well over its true edge at this k-point.", "hops": "None with a converged saddle and its electrons trapped all the way was found within about 3.5 eV, which doesn't show that there is none."}], "note_on_the_runs": "A run of rough relaxations has up to four, with the time of all and the steps of the longest.", "run_times": ["rough r²SCAN relaxations of a search, in our DFT code, 11 runs (149 atoms): 35 to 401 s each on 8 vCPUs (AMD EPYC).", "rough r²SCAN bands, with their saddles and descents, in our DFT code, 59 runs (149 atoms): 75 to 1,118 s each on 8 vCPUs (AMD EPYC, Intel Xeon).", "r²SCAN saddle search and single point, in our DFT code, 4 runs (149 atoms): 132 to 182 s each on 8 vCPUs (AMD EPYC).", "single points in HSE06, DD-PBE0, HISS, with the search for lower states, in our DFT code, 5 runs (149 atoms): 35 to 51 s each on one H100.", "HSE06 saddle search and single point, in our DFT code (149 atoms): 58 s on one H100.", "r²SCAN relaxation and single point, in our DFT code, 3 runs (149 atoms): 110 to 121 s each on 8 vCPUs (AMD EPYC).", "HSE06 relaxation and single point, in our DFT code, 2 runs (149 atoms): 20 to 34 s each on one H100.", "the whole cell's rough r²SCAN force constants, by finite differences, in our DFT code, 6 runs (149 atoms): 133 to 186 s each on one H100.", "HSE06 saddle search and single point, in our DFT code, 2 runs (149 atoms): 606 to 812 s each on 16 vCPUs (Intel Xeon).", "HSE06 relaxation and single point, in our DFT code (149 atoms): 871 s on 16 vCPUs (Intel Xeon).", "single points in HSE06, DD-PBE0, HISS, with the search for lower states, in our DFT code (149 atoms): 1,031 s on 16 vCPUs (Intel Xeon).", "single points in r²SCAN, HSE06, DD-PBE0, HISS, with the search for lower states, in our DFT code, 3 runs (149 atoms): 37 to 39 s each on one H100."]}